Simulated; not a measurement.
{"formula": "Sb3O2S3", "space_group": "I4/mmm", "property": "plasma frequency and Fermi velocity", "method": {"name": "r²SCAN+rVV10", "program": "The DFT code and BoltzTraP2 26.3.1", "known_error": "In our tests on 28 metals, its plasma frequencies missed the measured ones by 13% in the median and were mostly too high, most of all in the magnets Fe and FeSn, at 1.7 and 2.6 times the measured."}, "caution": "Some of these results are doubtful; see the notes after them.", "structure": {"cell": {"a": 3.828, "c": 41.307}, "sites": [["Sb", "4e", 0, 0, 0.0562], ["Sb", "4e", 0, 0, 0.2055], ["Sb", "4e", 0, 0, 0.3846], ["O", "8g", 0, 0.5, 0.0858], ["S", "4e", 0, 0, 0.1472], ["S", "4e", 0, 0, 0.2881], ["S", "4e", 0, 0, 0.4752]], "relaxed_in": "r²SCAN+rVV10", "starting_structure": "a guess, made by putting other elements into another crystal's structure, and relaxing or resizing it with learned potentials"}, "values": {"plasma_frequency_eV": null, "rms_fermi_velocity_1e5_m_per_s": null, "resistivity_times_mean_free_path_1e-16_ohm_m2": null}, "ground_state": {"method": "r²SCAN+rVV10", "program": "dft", "energy_above_hull_meV_per_atom": 110, "magnetic_order": "none"}, "notes_on_the_results": {"notes": ["BoltzTraP2 interpolated the bands from 210 irreducible k-points. The sums over the Fermi surface are at 300 K, without spin–orbit coupling. The plasma frequency is Drude's, unscreened. All electrons are taken to have one mean free path λ, which isn't calculated. Correlations that make electrons heavier are left out. The figures below failed a check, so they are only a guide, and aren't given as values.", "The plasma frequency is 0.30 eV in the ab plane and 0.02 along c, with a root mean square of 0.25. The root-mean-square velocity is 1.98 × 10⁵ m/s. On their own k-mesh, these sums have 0.011 states per eV and atom at the Fermi level.", "The resistivity times λ is 1200 × 10⁻¹⁶ Ω m² in the ab plane and over 100000 along c, with a harmonic mean of 1700. A product of over 999 isn't given as a value, since it is only rough, and the k-mesh's noise can make it far too low.", "With under 0.02 states per eV and atom at the Fermi level the sums are unsure, since the k-meshes may miss or misjudge such small pockets of carriers. The valence and conduction bands overlap by next to nothing, if at all, so the number of carriers depends strongly on the temperature.", "A plasma frequency under 0.2 eV may be mostly the k-mesh's noise.", "The remaining notes are on the crystal's structure and ground state.", "The ground state's bands, in r²SCAN+rVV10, touch or overlap only slightly, and that functional can close a real gap."]}, "run_times": {"this_property": ["r²SCAN+rVV10 single point with band energies, 5 runs (16 atoms, 169 k-points): from 10 s (bands at 40 k-points) to 44 s (bands at 320 k-points) on 16 vCPUs (AMD EPYC), summing to 2.0 min.", "BoltzTraP2, band interpolation and Boltzmann transport, 3 runs (16 atoms, 7 bands): from 3 s (84 irreducible k-points) to 5 s (210 irreducible k-points) on 4 vCPUs (AMD EPYC), summing to 12 s.", "Together these used 33 vCPU-minutes."]}}